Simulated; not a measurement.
{"material": "F-43m AlAs(110) on Fm-3m CeO₂(110)", "family": "junctions of semiconductors and insulators", "design": {"substrate": "CeO2", "film": "AlAs", "fit": 1}, "method": "One abrupt interface between two stoichiometric slabs in vacuum, at 0 K, with the film strained to the substrate. Indices are on the axes of each space group's standard setting. Each crystal was relaxed beforehand in r²SCAN+rVV10 in VASP. The learned potential PET-MAD ranked its faces and endings, and with D3 chose the arrangement, and but for magnetic metals and some other magnets set the film's thinning and inner displacements and each slab's far face, which DFT holds as they are. r²SCAN+rVV10 in our DFT code (PAW, 480 eV, dipole correction) relaxed up to 6 Å on each side of the interface, and the same atoms of each slab alone, for up to three pairs of endings. The values are those of the pair with the highest work of separation less the cost of its two cuts, which is the potential's less what the bare slabs gain in DFT. Band edges are those of the unstrained bulk crystals in HSE06, plus any spin–orbit shift from r²SCAN in VASP, lined up by the atoms' potentials in each slab's middle, and followed to the interface along any field there.", "check_against_measurements": {"summary": "The valence offsets were compared with published measurements on 103 pairs, whatever face was measured, and the conduction offsets on 40, many of them derived from measured gaps. They were 0.91 and 0.93 eV off (root mean square). Half of the valence offsets were within 0.38 eV, but 19 missed by over 1 eV, and the worst by 3.9 eV. Sorted afterwards, those with a face that is said to be made neutral by a partly filled plane, or with a warning of a field, did no better than predicting no change, and those with a gap of over 6 eV were about 1.2 eV off. The work and the dipole are unchecked. About a fifth of the library was added after this comparison: most of its magnets, ordered alloys and semimetals, every crystal of over 24 atoms, and those with Pr, Nd or a noble gas.", "properties": {"valence offset": {"bar": "missed, with a mean error in a change of 0.92 eV, against a bar of 0.35 and 1.76 for predicting no change", "least_change_taken_as_resolved": "0.95 eV"}, "conduction offset": {"bar": "missed, with a mean error in a change of 0.70 eV, against a bar of 0.35 and 1.42 for predicting no change", "least_change_taken_as_resolved": "0.95 eV"}}}, "known_limit": "Our DFT code often warns that a k-mesh, which is shifted off Γ, lacks the crystal's symmetry. For 107 bulk crystals with that warning, the HSE06 gaps were within 0.1 eV of VASP's. Its effect on the slabs is untested.", "warnings": ["Nothing tests how far the two crystals would react in time, or whether this interface could be grown. Other faces, endings or oxygen contents can give very different values."], "substrate": {"formula": "CeO2", "space_group": "Fm-3m", "lattice_lengths_A": [5.422, 5.422, 5.422], "face": "(110)", "cells_in_the_ending": 1, "outer_planes_before_relaxing": "CeO₂, CeO₂ at 1.9 Å", "on_the_relaxed_bare_face": "each element's outermost atom lies at a depth of 0.0 Å for O and 0.1 Å for Ce", "hse06_gap_eV": 3.48, "r2scan_rvv10_gap_without_spin_orbit_coupling_eV": 2.23, "spin_orbit_coupling_included": true, "bare_ionisation_energy_eV": 6.04, "bare_electron_affinity_eV": 2.57}, "film": {"formula": "AlAs", "space_group": "F-43m", "lattice_lengths_A": [5.667, 5.667, 5.667], "face": "(110)", "cells_in_the_ending": 1, "outer_planes_before_relaxing": "AlAs, AlAs at 2.0 Å", "on_the_relaxed_bare_face": "each element's outermost atom lies at a depth of 0.0 Å for As and 0.7 Å for Al", "note": "The lattice lengths are the unstrained crystal's, and the bare levels the strained film's.", "hse06_gap_eV": 1.98, "r2scan_rvv10_gap_without_spin_orbit_coupling_eV": 1.76, "spin_orbit_coupling_included": true, "bare_ionisation_energy_eV": 5.56, "bare_electron_affinity_eV": 3.58}, "fit": "1 cell of AlAs(110) on 1 of CeO₂(110), with [1-10] along [1-10], in 20.8 Å² and 48 atoms; the film is strained by −4.3% and −4.3% in the plane and +2.9% along its normal", "values": {"valence_offset_eV": 2.6, "conduction_offset_eV": 1.1, "work_of_separation_J_per_m2": 1.89, "shortest_distance_across_A": 1.77, "interface_dipole_eV": 2.11, "alignment": "staggered (type II), with the lower conduction edge in CeO₂ and the higher valence edge in AlAs"}, "standard_errors": {}, "definitions": {"valence_offset_eV": "The film's valence edge less the substrate's.", "conduction_offset_eV": "The film's conduction edge less the substrate's.", "work_of_separation_J_per_m2": "The energy to part the interface into two relaxed slabs, with the film still strained.", "shortest_distance_across_A": "The shortest distance between an atom of the substrate and one of the film.", "interface_dipole_eV": "How far joining raises the film's levels against the substrate's, from where a common vacuum level puts them."}, "search": ["the learned potential PET-MAD, with D3's dispersion, relaxed 32 placings, and has a work of separation of 2.13 J/m² for this one", "CeO₂ ends, before relaxing and in one cell of its face, in CeO₂, CeO₂ at 1.9 Å", "AlAs ends, before relaxing and in one cell of its face, in AlAs, AlAs at 2.0 Å"], "other_endings": [], "bonding": "shortest distance across 1.77 Å (Al–O, the film's atom first); contacts within 1.17 times their covalent radii and 0.7 Å of both atoms' shortest: Al–O 4.8 per nm² at 1.77 Å, As–Ce 4.8 per nm² at 2.96 Å", "structure": {"cell_A": [[3.834, 0.0, 0.0], [0.0, 5.422, 0.0], [0.0, 0.0, 50.4]], "symbols": "Ce O O Ce O O Ce O O Ce O O Ce O O Ce O O Ce O O Ce O O Ce O O Ce O O Al As Al As Al As Al As Al As Al As Al As Al As Al As", "substrate_atoms": 30, "positions_from_the_learned_potential_A": [[1.92, 2.71, 7.23], [3.83, 3.99, 7.1], [0.0, 1.42, 7.1], [0.0, 5.42, 8.86], [1.92, 1.36, 8.98], [1.92, 4.06, 8.98], [1.92, 2.71, 10.94], [3.83, 4.06, 10.89], [0.0, 1.35, 10.89], [3.83, 0.0, 12.8], [1.92, 1.36, 12.8], [1.92, 4.07, 12.8], [1.92, 2.71, 14.72], [3.83, 4.07, 14.72], [0.0, 1.36, 14.72], [0.0, 0.0, 16.63], [1.92, 1.36, 16.63], [1.92, 4.07, 16.63], [1.92, 2.71, 18.55], [0.0, 4.07, 18.55], [3.83, 1.36, 18.55], [3.83, 5.42, 20.43], [1.92, 1.36, 20.51], [1.92, 4.07, 20.46], [1.92, 2.74, 22.38], [3.83, 4.02, 22.31], [0.0, 1.3, 22.58], [0.0, 5.29, 24.27], [1.91, 1.18, 24.96], [1.92, 4.1, 24.08], [1.91, 2.53, 42.56], [3.83, 3.71, 43.3], [3.83, 4.77, 41.09], [1.92, 0.78, 40.92], [1.91, 2.09, 38.88], [3.83, 3.53, 38.94], [3.83, 4.78, 36.85], [1.91, 0.78, 36.85], [1.91, 2.07, 34.79], [3.83, 3.49, 34.79], [3.83, 4.78, 32.73], [1.91, 0.78, 32.73], [1.92, 2.05, 30.63], [3.83, 3.48, 30.71], [3.83, 4.78, 28.66], [1.91, 0.79, 28.57], [1.92, 2.13, 26.44], [0.0, 3.52, 26.65]], "relaxed_positions_A": [[1.92, 2.71, 7.23], [3.83, 3.99, 7.1], [0.0, 1.42, 7.1], [0.0, 5.42, 8.86], [1.92, 1.36, 8.98], [1.92, 4.06, 8.98], [1.92, 2.71, 10.94], [3.83, 4.06, 10.89], [0.0, 1.35, 10.89], [3.83, 0.0, 12.8], [1.92, 1.36, 12.8], [1.92, 4.07, 12.8], [1.92, 2.71, 14.72], [3.83, 4.07, 14.72], [0.0, 1.36, 14.72], [0.0, 0.0, 16.63], [1.92, 1.36, 16.63], [1.92, 4.07, 16.63], [1.92, 2.71, 18.55], [0.0, 4.07, 18.55], [3.83, 1.36, 18.55], [3.83, 5.41, 20.46], [1.92, 1.36, 20.51], [1.92, 4.07, 20.46], [1.92, 2.73, 22.39], [3.83, 4.01, 22.3], [-0.0, 1.31, 22.54], [-0.0, 5.3, 24.26], [1.92, 1.2, 24.9], [1.92, 4.1, 24.07], [1.91, 2.56, 42.58], [3.83, 3.74, 43.31], [3.84, 4.79, 41.1], [1.92, 0.81, 40.93], [1.92, 2.12, 38.89], [3.83, 3.55, 38.95], [3.83, 4.81, 36.87], [1.92, 0.81, 36.87], [1.91, 2.1, 34.8], [3.83, 3.52, 34.8], [3.83, 4.81, 32.74], [1.92, 0.81, 32.74], [1.92, 2.06, 30.63], [3.83, 3.5, 30.71], [3.83, 4.8, 28.66], [1.92, 0.82, 28.54], [1.92, 2.13, 26.4], [-0.0, 3.53, 26.63]], "largest_force_eV_per_A": 0.013}, "run_times": ["structure search with the learned potential PET-MAD and D3 (48 atoms): 106 s on 16 vCPUs (AMD EPYC).", "r²SCAN+rVV10 potentials and edges of a bulk crystal in our DFT code (3 atoms): 14 s on 16 vCPUs (AMD EPYC).", "HSE06 band edges of a bulk crystal in our DFT code (3 atoms): 74 s on 16 vCPUs (AMD EPYC).", "r²SCAN+rVV10 potentials and edges of a bulk crystal in our DFT code (2 atoms): 4 s on 16 vCPUs (AMD EPYC).", "HSE06 band edges of a bulk crystal in our DFT code (2 atoms): 6 s on 16 vCPUs (AMD EPYC).", "r²SCAN+rVV10 relaxation of a slab in our DFT code, 2 runs (30 to 48 atoms): 128 to 607 s each on 16 vCPUs (AMD EPYC).", "r²SCAN+rVV10 single point of a slab in our DFT code, 2 runs (30 to 48 atoms): 54 to 271 s each on 16 vCPUs (AMD EPYC, Intel Xeon).", "r²SCAN+rVV10 relaxation of a slab in our DFT code (18 atoms): 20 s on 16 vCPUs (AMD EPYC).", "r²SCAN+rVV10 single point of a slab in our DFT code (18 atoms): 7 s on 16 vCPUs (AMD EPYC)."]}